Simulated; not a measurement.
{"film": "amorphous Ga–Zn oxide (Ga:Zn = 1:1)", "defect": "a doubly ionised oxygen vacancy", "series": "Oxygen vacancies in whole cells of amorphous In–Ga–Zn oxides, from film to film", "method": "Plane-wave PAW DFT in our DFT code, at the one k-point (¼, ¼, ¼) and at the film's own fixed lattice. r²SCAN found the structures, with the middle of a smooth cutoff at 330 eV in the searches and then at 540 eV. HSE06, DD-PBE0 and HISS are single points at those structures, at 510 eV. DD-PBE0 has 1/ε∞ = 0.306 of exact exchange, by the film's calculated ε∞, and HISS is a double range-separated hybrid. An even number of electrons was relaxed without spin, and then tested for a lower magnetic state in r²SCAN, but not in the hybrids. \"HSE06, relaxed\" has each structure converged again in HSE06. The search alone was at the k-point (½, ½, ½). A site is named by the metals about its O in the perfect film. A vacancy's site is the O's place that is left over when all O are matched to those by the least movement. The vacancy was relaxed at every O, and again with each near O halfway into it. Further starts came from a learned potential, which relaxed nine hard shakes at every O, and annealed the 16 lowest sites for 16 ps at up to 900 K. The neutral vacancy was relaxed at every O and about the lowest ionised forms, with metals drawn together, but had no anneal of its own, which may raise the level. A neutral form counts only if it keeps its electrons, though one that gives them to the conduction band may lie lower. A minimum or a hop wasn't kept if its atoms that move over 0.5 Å (16 or more, for a neutral form) form a chain across the cell, and so join their own images. A glass can relax for good when it's disturbed. So at low or limiting minima the defect was undone and the film relaxed, and any gain of over 0.05 eV was added back there, and at each minimum that is nearer to that film than to the first. That test can miss a gain, so a low site may still owe some of its depth to one. It can also find a gain that a form hadn't taken, which puts that form too high. A vacancy's O was put back in its own place and in other holes, 24 of them for the lowest sites. Hops between those minima were then tried in rounds, the likeliest to carry the flow first, by nudged elastic bands, and each saddle was converged and relaxed down both sides. It gets the lesser of their gains, and lies no lower than either. A converged elastic band also joins its own ends, at its top, and a low one that failed to was run longer, with twice the images. A band can step over a narrow saddle or a gain, or pass through a minimum or a hop that spans the cell, and so may join its ends too low. A minimum's chain across the cell was counted from the first film. But once the search had ended, up to two refused minima of charge +2 were tested further, if they lay over 0.05 eV under the lowest and had no chain as counted from a film that had relaxed for good. Each was kept if it stayed that low after more tests for a gain, and also after allowing for its change against plain vacancies in a cell four times as large. A gain that those tests found was also added back at any kept minimum that is nearer to its film than to every earlier one. The long-range barrier is the top of the lowest way that was found from a site to its own periodic image, over the cell's lowest site, without the zero-point energy. The diffusivity D is that of one defect in equilibrium on the whole periodic network, as the mean of three axes. The search aims at the lowest way in any direction, so D is often that of one channel, which repeats from cell to cell. Rates are from harmonic transition-state theory with quantum modes and no thermal expansion, times Skodje and Truhlar's tunnelling factor for a parabolic barrier. A prefactor is one saddle's rate divided by exp(−barrier/kT), so it includes the zero-point energy, which the barrier leaves out. Every method's rate has r²SCAN's prefactor, in which any other mode within 15 cm⁻¹ of zero counts as 15. The modes are the whole cell's, at the search's settings. A site's share of the time includes its vibrations' free energy, and a rate from the lowest site counts only for that site's share. Only the sites and saddles that matter most were converged at 540 eV, and have their own hybrids and modes. The rest keep the search's energies, moved as those moved on average, though a hybrid can reorder them by a few tenths of an eV. A linear fit of ours, of the hybrids' energies to interatomic distances, then picked any further minima of charge +2 that a hybrid might put under the lowest, and up to three of those were converged too. One was passed over if it lay in another relaxed film, or if its own or a neighbour's undoing showed a gain in r²SCAN, or by that fit one of over half its depth in a hybrid. No value is the fit's. It also picked saddles to converge, where their assumed heights made a hybrid's way across seem too low or too high. A step's free energy is never taken as lower than that of either end. Where unconverged minima more than halved D in that way, the weightiest were converged too. A missed hop would make D too low, and a missed deeper site too high. A real film also has rarer and deeper sites than one cell, and other defects that trap, so fewer defects should move more slowly there. A formation energy has the Fermi level at the same method's conduction edge, with the atoms at rest, counts O from ½O₂ and H from ½H₂, and has Kumagai and Oba's correction for a charge's images, as the mean over the cell's converged structures at that charge. The level is the Fermi level at which the lowest forms that were found at the two charges tie, wherever they lie in the cell. It's counted from that edge, so one in the gap is negative. D is the vacancy's, as the net flow of O that it carries, and not a tracer's. D at the edge is for the Fermi level at the conduction edge, if the ionised vacancy freely becomes the cell's lowest neutral one, which is assumed not to move. That one's hops would raise it, and a lower neutral form would lower it. It leaves out the charge +1, and the change in vibrations between those two. In, Ga and Zn count as bonded to O within 2.65, 2.35 and 2.5 Å, and to H within 2.45, 2.2 and 2.25. A bond to O is broken or made if it passes that by 0.15 Å on both sides.", "film's_making": "The film is modelled by 8 cubic, periodic and stoichiometric cells of 162 atoms, with no surface and no hydrogen of their own. A learned potential cooled each from a melt, at 10 K/ps from 1,900 to 700 K, at no pressure. r²SCAN relaxed the cells to zero pressure, though a cube keeps a shear stress of about 1 GPa, and aged them: it put a vacancy (neutral, and +2) or a proton at each O, or a hydride beside each metal atom, relaxed, undid that and relaxed again, and kept any form that was over 0.04 eV lower with no O–O or metal–metal bond. A wider search can still find lower ones. A sputtered or ALD film isn't made so, and its structure may differ.", "known_errors": "An ionised vacancy's change fills much of so small a cell, so one cell's figures are rough. In six cells of different compositions, r²SCAN's search went on with more starts at every O, about 65% more hops and a longer anneal at 1,000 K. That found a lower way across in three, by 0.10 to 0.32 eV, and moved the barrier by 0.13 eV (root mean square; 9%) and D at 300 °C by 0.9 of a decade. In 12 cells the lowest site and the two weightiest saddles were converged again in a cell eight times as large, in r²SCAN at the lower cutoff and with no new search. The heights of 19 saddles moved by 0.27 eV (root mean square; 19% of the mean barrier), and by up to 0.8, while 5 didn't converge. None of those cells was of lowered density. A minimum that is nearer to several relaxed films than to the first takes the greatest of their gains, which may be too much. At the search's own sites every method takes r²SCAN's gain, which the lowest has in about a third of the cells. Some of a site's depth in a hybrid may be a gain of the film's that r²SCAN lacks. The remaining tests were of single hops in such films. At the full cutoff and with opposite finite differences, 12 hops' r²SCAN prefactors moved by 0.08 of a decade (root mean square; 20%), but the harmonic approximation itself wasn't tested. At the same structures, 31 r²SCAN barriers differed in VASP by 0.05 eV (root mean square; 6%). Against the RPA at the same structures, 36 barriers of defects with H were on average 12% lower in r²SCAN, and 7 to 8% in HSE06 and DD-PBE0, while HISS's scattered by 12%. For 24 of bare vacancies, the root mean square difference was 5% in HSE06 and DD-PBE0, 10% in r²SCAN and 14% in HISS.", "lab_check": "We found no measured barrier or rate that is known to be this defect's, so these values are unchecked. Models of films' anneals and transistors' drift that were built on like calculations have missed their tests against measurements.", "cell": {"name": "cell 4", "atoms": "Ga36 Zn36 O90", "side_Å": 12.64, "film's_density_g/cm³": 5.17, "defects_per_cm³": "5e+20"}, "search": "659 relaxations and 630 tried hops gave 641 minima and 340 saddles that were kept. Of those, 7 sites and 13 tops were converged at 540 eV and kept, which in r²SCAN at 300 °C have 97% of the defect's time and 95% of the resistance. The main ones are given.", "lowest_sites": [{"site": "O 102 (Ga2Zn2)", "film's_change": {"furthest_move": "Zn by 2.06 Å", "move_over_0.5_Å": "10 Zn, 13 O and 2 Ga", "bonds_broken": "3 Ga–O and 15 Zn–O", "bonds_made": "2 Ga–O and 14 Zn–O"}, "over_the_lowest_eV": {"r²SCAN": 0.0, "HSE06": 0.0, "DD-PBE0": 0.0, "HISS": 0.0, "HSE06, relaxed": 0.0}, "share_of_the_defect's_time_in_r²SCAN": {"100 °C": "0%", "400 °C": "0%"}, "notes": ["Here or in a minimum beside it the film itself has relaxed for good, for which 0.48 eV, from the search, was added to every method's energy."]}, {"site": "O 102 (Ga2Zn2)", "film's_change": {"furthest_move": "Zn by 0.84 Å", "move_over_0.5_Å": "1 Zn and 1 O", "bonds_broken": "1 Zn–O", "bonds_made": "2 Zn–O"}, "over_the_lowest_eV": {"r²SCAN": 0.01, "HSE06": 0.14, "DD-PBE0": 0.21, "HISS": 0.37, "HSE06, relaxed": 0.12}, "share_of_the_defect's_time_in_r²SCAN": {"100 °C": "79%", "400 °C": "74%"}, "notes": ["Converging it again in HSE06 moved an atom by 0.4 Å, to the same structure as another site, so the two count once in relaxed HSE06."]}], "lowest_way_across_in_r²SCAN": {"steps": 12, "sites": "O 82 (Ga2Zn), O 112 (GaZn2), O 145 (Zn4), O 102 (Ga2Zn2), O 127 (Zn4), O 137 (Ga2Zn), O 82 (Ga2Zn)"}, "limiting_steps": [{"step": "the film rearranges about the defect", "top": "a saddle", "sites": ["Ga2Zn"], "O_moves_Å": 0.46, "film's_change": {"furthest_move": "Zn by 1.39 Å", "move_over_0.5_Å": "2 Zn and 1 Ga", "bonds_broken": "1 Ga–O and 2 Zn–O", "bonds_made": "1 Ga–O and 1 Zn–O"}, "moving_O's_metals": "Ga at 1.78 Å (3 O), Zn at 1.88 Å (4 O), Zn at 1.99 Å (4 O)", "atoms_within_3.5_Å_of_the_moving_O_xyz": "O 0.00 0.00 0.00; Ga 0.74 -0.16 1.61; Zn 0.96 0.11 -1.61; Zn -1.91 0.21 -0.50; O -2.87 -0.78 0.91; O -2.12 2.17 -0.81; O 2.73 0.90 -1.30; O -0.11 0.24 3.16; O -0.54 -2.47 2.07; O 2.13 -1.09 2.26; O 0.24 1.57 -2.93", "imaginary_wavenumber_cm⁻¹": 91, "over_the_lowest_site_eV": {"r²SCAN": 1.74, "HSE06": 1.92, "DD-PBE0": 2.05, "HISS": 2.37, "HSE06, relaxed": 1.93}, "prefactor_from_r²SCAN's_lowest_site_THz": {"100 °C": 17000.0, "200 °C": 11000.0, "300 °C": 8100.0, "400 °C": 6900.0}, "share_of_the_network's_resistance_in_r²SCAN": {"100 °C": "76%", "400 °C": "37%"}, "sets_the_barrier_in": ["r²SCAN", "HSE06", "DD-PBE0", "HSE06, relaxed"]}, {"step": "the film rearranges about the defect", "top": "a saddle", "sites": ["Ga2Zn"], "O_moves_Å": 0.83, "film's_change": {"furthest_move": "Ga by 0.99 Å", "move_over_0.5_Å": "1 Ga and 1 O", "bonds_broken": "1 Ga–O and 1 Zn–O", "bonds_made": "1 Ga–O and 1 Zn–O"}, "moving_O's_metals": "Ga at 1.82 Å (4 O), Ga at 1.84 Å (4 O)", "atoms_within_3.5_Å_of_the_moving_O_xyz": "O 0.00 0.00 0.00; Ga 1.17 0.60 -1.27; Ga 0.44 0.96 1.51; Ga 0.10 -2.56 0.25; O -0.75 -2.05 1.74; O -0.82 -2.46 -1.34; O 2.15 1.94 -0.54; Zn -2.35 -1.18 1.33; Zn -1.24 2.21 -1.53; O 0.15 1.10 -2.75; O 2.15 0.52 2.01; O 0.22 2.77 1.14; O -0.62 0.53 2.94; O 2.15 -0.68 -2.16; Zn 0.40 -1.76 -2.79; O 1.86 -2.83 0.02; O -2.43 0.89 -2.19; O -3.30 -1.04 -0.31", "imaginary_wavenumber_cm⁻¹": 130, "over_the_lowest_site_eV": {"r²SCAN": 1.81, "HSE06": 2.05, "DD-PBE0": 2.2, "HISS": 2.52, "HSE06, relaxed": 2.06}, "prefactor_from_r²SCAN's_lowest_site_THz": {"100 °C": 27000.0, "200 °C": 16000.0, "300 °C": 12000.0, "400 °C": 10000.0}, "share_of_the_network's_resistance_in_r²SCAN": {"100 °C": "15%", "400 °C": "25%"}}, {"step": "the film rearranges about the defect", "top": "a saddle", "sites": ["Zn4", "Ga2Zn"], "O_moves_Å": 0.96, "film's_change": {"furthest_move": "O by 1.03 Å", "move_over_0.5_Å": "3 O and 2 Zn", "bonds_broken": "2 Zn–O", "bonds_made": "3 Zn–O"}, "moving_O's_metals": "Zn at 1.84 Å (3 O), Ga at 2.09 Å (5 O), Zn at 2.09 Å (5 O), Zn at 2.41 Å (4 O)", "atoms_within_3.5_Å_of_the_moving_O_xyz": "O 0.00 0.00 0.00; Zn -0.60 1.47 0.94; Ga 1.01 -1.75 -0.51; Zn -0.99 0.11 -1.84; Zn 1.52 1.38 -1.26; O 0.46 -1.19 -2.21; Zn -1.26 -1.72 1.41; O 2.39 -0.85 0.53; Ga 1.60 -0.37 2.12; O -0.60 -2.65 -0.17; O 0.87 1.40 2.26; O -0.15 1.87 -2.19; O -2.84 0.51 -1.24; O 0.51 -1.86 2.56; O -1.98 -0.41 2.73; O -2.15 2.45 1.09", "imaginary_wavenumber_cm⁻¹": 143, "over_the_lowest_site_eV": {"r²SCAN": 1.52, "HSE06": 1.74, "DD-PBE0": 1.86, "HISS": 2.15, "HSE06, relaxed": 1.74}, "prefactor_from_r²SCAN's_lowest_site_THz": {"100 °C": 3000.0, "200 °C": 2000.0, "300 °C": 1600.0, "400 °C": 1400.0}, "share_of_the_network's_resistance_in_r²SCAN": {"100 °C": "1%", "400 °C": "9%"}}, {"step": "O moves into the vacancy", "top": "a saddle", "sites": ["Ga2Zn", "Ga2Zn"], "O_moves_Å": 1.53, "film's_change": {"furthest_move": "O by 1.53 Å", "move_over_0.5_Å": "2 O and 2 Ga", "bonds_broken": "3 Ga–O", "bonds_made": "3 Ga–O"}, "moving_O's_metals": "Ga at 1.78 Å (4 O), Zn at 1.96 Å (5 O), Ga at 1.98 Å (5 O)", "atoms_within_3.5_Å_of_the_moving_O_xyz": "O 0.00 0.00 0.00; Ga -1.09 -1.20 -0.72; Zn -0.61 1.82 0.36; Ga 1.36 -0.18 1.43; O 1.35 1.70 1.35; O 2.06 -1.72 0.41; O 0.20 -1.11 2.68; O -2.46 -1.50 0.60; O -2.62 1.37 -0.48; Ga 1.60 2.00 -1.65; O -0.22 -2.74 -1.33; O 0.22 2.98 -0.92; O 2.57 0.46 -1.86; Ga -1.45 -2.06 2.09; Ga 1.01 -3.20 -0.01; O -2.41 -1.38 -2.03; Ga 3.06 -1.16 -1.07", "imaginary_wavenumber_cm⁻¹": 77, "over_the_lowest_site_eV": {"r²SCAN": 1.93, "HSE06": 2.11, "DD-PBE0": 2.14, "HISS": 2.2, "HSE06, relaxed": 2.11}, "prefactor_from_r²SCAN's_lowest_site_THz": {"100 °C": 1100.0, "200 °C": 1100.0, "300 °C": 1100.0, "400 °C": 1100.0}, "share_of_the_network's_resistance_in_r²SCAN": {"100 °C": "0%", "400 °C": "1%"}, "sets_the_barrier_in": ["HISS"]}], "long-range_barrier_eV": {"r²SCAN": 1.74, "HSE06": 1.92, "DD-PBE0": 2.05, "HISS": 2.2, "HSE06, relaxed": 1.93}, "its_range_across_methods": {"eV": 0.46, "percent_of_their_mean": 23}, "that_barrier_plus_the_lowest_site's_formation_energy_eV": {"r²SCAN": 4.53, "HSE06": 4.98, "DD-PBE0": 6.23, "HISS": 6.21, "HSE06, relaxed": 5.02}, "plainly_relaxed_vacancies_over_the_lowest_site_in_r²SCAN_eV": {"least": 0.01, "median": 1.93}, "level_(+2/0)_between_the_lowest_forms,_from_the_conduction_edge_eV": {"r²SCAN": 0.08, "HSE06": -0.13, "DD-PBE0": -0.63, "HISS": -0.41, "HSE06, relaxed": -0.15}, "diffusivity": {"100 °C": {"log10_of_D_in_cm²/s": {"r²SCAN": -24.8, "HSE06": -25.7, "DD-PBE0": -26.7, "HISS": -28.9, "HSE06, relaxed": -25.4}, "range_in_decades": 4.2, "log10_of_D_at_the_edge": {"r²SCAN": -24.8, "DD-PBE0": -42.8, "HISS": -39.8, "HSE06, relaxed": -28.1}}, "200 °C": {"log10_of_D_in_cm²/s": {"r²SCAN": -19.9, "HSE06": -20.7, "DD-PBE0": -21.5, "HISS": -22.9, "HSE06, relaxed": -20.4}, "range_in_decades": 2.9, "log10_of_D_at_the_edge": {"r²SCAN": -19.9, "HSE06": -21.6, "DD-PBE0": -33.6, "HISS": -31.2, "HSE06, relaxed": -22.0}}, "300 °C": {"log10_of_D_in_cm²/s": {"HSE06": -17.4, "DD-PBE0": -18.1, "HISS": -19.0, "HSE06, relaxed": -17.1}, "range_in_decades": 2.3}, "400 °C": {"log10_of_D_in_cm²/s": {"r²SCAN": -14.6, "HSE06": -15.2, "DD-PBE0": -15.7, "HISS": -16.4, "HSE06, relaxed": -14.8}, "range_in_decades": 1.9, "log10_of_D_at_the_edge": {"r²SCAN": -14.6, "HSE06": -15.4, "DD-PBE0": -23.3, "HISS": -21.6, "HSE06, relaxed": -15.3}}}, "Arrhenius_fit_of_D": {"activation_energy_eV": {"r²SCAN": 1.7, "HSE06": 1.75, "DD-PBE0": 1.83, "HISS": 2.08, "HSE06, relaxed": 1.77}, "log10_of_D0_in_cm²/s": {"r²SCAN": -1.8, "HSE06": -2.1, "DD-PBE0": -1.9, "HISS": -0.8, "HSE06, relaxed": -1.6}}, "notes": ["The defect was undone at 45 minima of charge +2, and gains of up to 1.00 eV were added back at 40 of all 641. Without that, r²SCAN's barrier in the search would be 2.29 eV and not 1.74.", "In the search's r²SCAN a refused minimum lay 0.31 eV (18% of the long-range barrier) under the lowest site, in a film that had relaxed for good, with the gain that was then known added back. It wasn't kept, as its own or a neighbouring minimum's test found a still lower film, though it may not have taken all that gain."], "run_times": ["rough r²SCAN relaxations of a search, in our DFT code, 13 runs (162 atoms): 34 to 687 s each on 8 vCPUs (AMD EPYC, Intel Xeon).", "rough r²SCAN searches for saddles, from guesses or nudged elastic bands, with their descents, in our DFT code, 210 runs (161 atoms): 24 to 156 s each on one H200.", "rough r²SCAN relaxations of a search, in our DFT code, 200 runs (162 atoms): 7 to 30 s each on one H200.", "rough r²SCAN nudged elastic bands with twice the images, and their saddles and descents, in our DFT code (161 atoms): 56 s on one H200.", "rough r²SCAN relaxations of a search, in our DFT code, 23 runs (162 atoms): 93 to 962 s each on 4 vCPUs (AMD EPYC, Intel Xeon).", "r²SCAN relaxation and single point, in our DFT code, 7 runs (161 atoms): 11 to 16 s each on one H200.", "single points in HSE06, DD-PBE0, HISS, with the search for lower states, in our DFT code, 19 runs (161 atoms): 33 to 50 s each on one H200.", "HSE06 relaxation and single point, in our DFT code, 7 runs (161 atoms): 17 to 22 s each on one H200.", "the whole cell's rough r²SCAN force constants, by finite differences, in our DFT code, 19 runs (161 atoms): 93 to 130 s each on one H200.", "r²SCAN saddle search and single point, in our DFT code, 12 runs (161 atoms): 11 to 18 s each on one H200.", "HSE06 saddle search and single point, in our DFT code, 12 runs (161 atoms): 20 to 35 s each on one H200.", "the molecule O₂ in each method, in our DFT code (2 atoms): 79 s on one H200.", "r²SCAN saddle search and single point, in our DFT code (161 atoms): 188 s on 8 vCPUs (AMD EPYC).", "single points in HSE06, DD-PBE0, HISS, with the search for lower states, in our DFT code (161 atoms): 47 s on one H100.", "HSE06 saddle search and single point, in our DFT code (161 atoms): 30 s on one H100.", "the whole cell's rough r²SCAN force constants, by finite differences, in our DFT code (161 atoms): 112 s on one H100."]}